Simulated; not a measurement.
{"formula": "AgOs2F12", "space_group": "P-1", "property": "magnetic ground state among collinear orders", "method": {"name": "r²SCAN+rVV10", "program": "dft", "known_error": "On oxides and halides that come out as metals without a U in our tests, it told rightly whether a magnet has a net moment or is an antiferromagnet in 25 of 44, and gave moments to 32 of 38 that have no magnetic order. Its competing phases and elements may have used any of our builds. Put on one zero, their energies agreed within 0.13 meV per atom in nine of ten, but about one magnetic run in fifty ended in another state."}, "notes": ["The moments are spins alone, and a site's is that within a sphere whose radius is about 0.4 of its atom's shortest bond. That holds only a third to three quarters of a 4d or 5d ion's spin.", "A label such as F1 counts that element's sites, in the structure's order.", "The values with spin–orbit coupling rest on a further run, with no atom moved and the spins started along c. All the others leave it out.", "The polarisation is averaged over about 0.1 eV.", "Without a U, r²SCAN+rVV10 can turn an insulating oxide or halide with moments into a metal.", "The magnetic orders were compared without spin–orbit coupling, which is strong on Os, and can change which is lowest.", "r²SCAN+rVV10 can give a metal moments that are too large, or that the real one lacks, and can choose the wrong order."], "caution": "Some of these results are doubtful; see the notes after them.", "values": {"magnetic_order": "ferrimagnetic", "kind_of_order_is_decided_in_this_method": false, "net_moment_μB_per_formula_unit": 5.0, "magnetisation_T": 0.28, "site_moments_μB": {"Ag": -0.25, "Os": 1.2, "F1": 0.14, "F2": 0.14, "F3": 0.04, "F4": 0.15, "F5": 0.03, "F6": 0.1}, "spin_polarisation_at_fermi_level_percent": 100, "whole_band_gap_of_the_insulating_spin_eV": 2.49, "with_spin_orbit": {"sizes_of_spin_moments_μB": {"Ag": 0.24, "Os": 1.15, "F": {"from": 0.04, "to": 0.15}}, "net_spin_moment_μB_per_formula_unit": 4.83}, "without_it_on_the_same_k_points": {"sizes_of_spin_moments_μB": {"Ag": 0.25, "Os": 1.2, "F": {"from": 0.03, "to": 0.15}}, "net_spin_moment_μB_per_formula_unit": 5.0}, "list_of_orders": [{"order": "parallel spins on Os with Ag opposed", "energy_meV_per_magnetic_atom": 0}, {"order": "spins opposed in all of the Os–Os pairs at 4.75 Å, all at 4.85 Å and none at 5.16 Å", "energy_meV_per_magnetic_atom": 1.0}, {"order": "spins opposed in none of the Os–Os pairs at 4.75 Å, all at 4.85 Å and all at 5.16 Å", "energy_meV_per_magnetic_atom": 1.1}, {"order": "spins opposed in all of the Os–Os pairs at 4.75 Å, none at 4.85 Å and all at 5.16 Å", "energy_meV_per_magnetic_atom": 1.2}]}, "structure": {"cell": {"a": 4.98, "b": 5.443, "c": 8.67, "alpha": 75.9, "beta": 89.96, "gamma": 65.58}, "sites": [["Ag", "1a", 0, 0, 0], ["Os", "2i", 0.2499, 0.5209, 0.7335], ["F", "2i", 0.1542, 0.2598, 0.2816], ["F", "2i", 0.1961, 0.2878, 0.6267], ["F", "2i", 0.2283, 0.2862, 0.9333], ["F", "2i", 0.2909, 0.7506, 0.5497], ["F", "2i", 0.3173, 0.7422, 0.8556], ["F", "2i", 0.3358, 0.7028, 0.2359]], "relaxed_in": "r²SCAN+rVV10", "starting_structure": "a guess, made by putting other elements into another crystal's structure, and relaxing or resizing it with learned potentials"}, "ground_state": {"method": "r²SCAN+rVV10", "program": "dft", "energy_above_hull_meV_per_atom": 0}, "notes_on_the_results": {"notes": ["By their coarse meshes of k-points, the list's energies can be several meV off.", "The magnetic order is undecided, since the lowest states are too close to rank with confidence. One of them has opposed spins and no net moment, and the values are for another.", "This is the lowest state found from 17 collinear starts. The list's distances and energies, per Os, are from rougher runs with fewer k-points, on the structure relaxed from parallel spins. With the two compared states relaxed and with the full k-points, the best other state whose large spins aren't parallel (spins opposed in none of the pairs at 4.75 Å, all at 4.85 Å and all at 5.16 Å) lies 0.3 meV per Os higher. The gap depends on the order: in r²SCAN+rVV10 and on the same k-points, another state, with opposed spins and no net moment, has a gap of 0.20 eV. The list leaves out further states, from +43 up.", "The ground state's Fermi level lies about 0.2 eV below a gap of about 1.4 eV, with 1 hole between them for every 15 atoms. It is a half-metal, with its gap in the minority spin."]}}